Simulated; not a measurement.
{"series": "Adsorption of Si2H6 on β-Si₃N₄(0001)", "what_changes": "how the surface is ended", "about": "These values are gathered from the members' own records, and the series may have further members that aren't given here. A pair of members is compared in the methods that have both. The methods disagree on it if two put it in opposite orders, each by more than any stated margin, and it's otherwise too close to tell if one is within that margin. Signs are counted likewise. A percentage is null where the mean size is within the margin. Agreement between methods doesn't show that they're right.", "quantities": [{"quantity": "adsorption energy, in eV", "methods_and_checks": ["Plane-wave PAW DFT, with one adsorbate in a periodic slab's cell. A learned potential proposed the poses, r²SCAN+rVV10 relaxed the best, and the other functionals took its lowest structure, which they relaxed again on metals and left as it was elsewhere, so another form may be lower in them. Each value is for the lowest structure found in which the adsorbate stays whole, counted from the clean slab and the free adsorbate, and is negative for binding. A member that reacted in every start, or in effect in its lowest structure, is missing. Reactions weren't searched for and no barrier was calculated, so a member with no remark on a lower product may be only metastable too. Members can also differ in their cell, as each one's coverage shows, and unlike surfaces in their slab's thickness and in how fully they're ended."], "members": [{"member": "bare β-Si₃N₄(0001)", "note": "0.7 per nm²; H bonded to the surface's Si at 1.65 Å; counted from a metastable form of the clean slab; the search also met a lower product of a reaction, at -6.78 eV in r²SCAN+rVV10; its class is unchecked against measurements", "r²SCAN+rVV10": -1.16, "rev-vdW-DF2": -1.07, "RPBE-D3": -1.01, "HSE06-D3": -1.37, "ωB97M-V": -1.21}, {"member": "β-Si₃N₄(0001) with 6.0 F and 6.0 NH per nm²", "note": "0.7 per nm²; no bond to the surface; its class is unchecked against measurements", "r²SCAN+rVV10": -0.36, "rev-vdW-DF2": -0.31, "RPBE-D3": -0.34, "HSE06-D3": -0.44, "ωB97M-V": -0.4}, {"member": "β-Si₃N₄(0001) with 6.0 NH₂ and 6.0 NH per nm²", "note": "0.7 per nm²; no bond to the surface; its class is unchecked against measurements", "r²SCAN+rVV10": -0.34, "rev-vdW-DF2": -0.26, "RPBE-D3": -0.34, "HSE06-D3": -0.44, "ωB97M-V": -0.42}, {"member": "β-Si₃N₄(0001) with 6.0 OH and 6.0 NH per nm²", "note": "0.7 per nm²; no bond to the surface; counted from a metastable form of the clean slab; its class is unchecked against measurements", "r²SCAN+rVV10": -0.38, "rev-vdW-DF2": -0.32, "RPBE-D3": -0.35, "HSE06-D3": -0.46, "ωB97M-V": -0.45}], "agreement": {"margin": 0.05, "all methods": {"on_each_member's_sign": {"agree": 4, "disagree": 0}, "on_each_pair's_order": {"agree": 3, "disagree": 0, "too_close_to_tell": 3}}, "rev-vdW-DF2 against r²SCAN+rVV10": {"on_each_member's_sign": {"agree": 4, "disagree": 0}, "on_each_pair's_order": {"agree": 3, "disagree": 0, "too_close_to_tell": 3}, "mean_difference": 0.07, "mean_absolute_difference_as_percent_of_the_mean_size": 12.5, "mean_absolute_difference_in_changes_between_members_as_percent_of_their_mean_size": 5.6}, "RPBE-D3 against r²SCAN+rVV10": {"on_each_member's_sign": {"agree": 4, "disagree": 0}, "on_each_pair's_order": {"agree": 3, "disagree": 0, "too_close_to_tell": 3}, "mean_difference": 0.05, "mean_absolute_difference_as_percent_of_the_mean_size": 8.9, "mean_absolute_difference_in_changes_between_members_as_percent_of_their_mean_size": 18.5}, "HSE06-D3 against r²SCAN+rVV10": {"on_each_member's_sign": {"agree": 4, "disagree": 0}, "on_each_pair's_order": {"agree": 3, "disagree": 0, "too_close_to_tell": 3}, "mean_difference": -0.118, "mean_absolute_difference_as_percent_of_the_mean_size": 21.0, "mean_absolute_difference_in_changes_between_members_as_percent_of_their_mean_size": 16.5}, "ωB97M-V against r²SCAN+rVV10": {"on_each_member's_sign": {"agree": 4, "disagree": 0}, "on_each_pair's_order": {"agree": 3, "disagree": 0, "too_close_to_tell": 3}, "mean_difference": -0.06, "mean_absolute_difference_as_percent_of_the_mean_size": 10.7, "mean_absolute_difference_in_changes_between_members_as_percent_of_their_mean_size": 5.6}}}]}